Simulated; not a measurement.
{"formula": "K7Ag3O8", "space_group": "P1", "property": "Bader charges", "method": {"name": "r²SCAN, with Bader's analysis of the density", "program": "our DFT code", "known_error": "In our tests on over 100 crystals, our DFT code's and VASP's mean charges of an element differed by 0.01 e in the median, and by about 0.3 e at most, in perchlorates, where our DFT code's match a calculation with all the electrons."}, "notes": ["Sites are numbered by element in the order of the structure's list, and are given only where an element's atoms differ by 0.05 e or more.", "A Bader charge is not an oxidation state: in a salt it's usually smaller, and in an alloy it also counts how the atoms share the space.", "Our own script averages the atoms' charges, and gives any maximum of the density on a bond between two like atoms of a non-metal or metalloid to those atoms.", "The remaining notes are on the crystal's structure and ground state.", "In our tests on oxides and fluorides of Cu or Ag that is beyond divalent, the gap in r²SCAN was typically 45 to 65% narrower than HSE06's, which may itself be too wide."], "caution": "The crystal's structure or ground state is in some doubt; see the notes after the results.", "structure": {"cell": {"a": 6.261, "b": 6.854, "c": 8.751, "alpha": 70.8, "beta": 73, "gamma": 88.18}, "sites": [["K", "1a", 0, 0, 0], ["K", "1a", 0.0158, 0.0366, 0.5741], ["K", "1a", 0.2075, 0.3104, 0.1587], ["K", "1a", 0.5269, 0.7653, 0.6764], ["K", "1a", 0.5481, 0.7897, 0.2323], ["K", "1a", 0.64, 0.2423, 0.3322], ["K", "1a", 0.8849, 0.5588, 0.9108], ["Ag", "1a", 0.0243, 0.6548, 0.3789], ["Ag", "1a", 0.2724, 0.4043, 0.6209], ["Ag", "1a", 0.5257, 0.1551, 0.8581], ["O", "1a", 0.1551, 0.6864, 0.5642], ["O", "1a", 0.2352, 0.4137, 0.4005], ["O", "1a", 0.3082, 0.3916, 0.8427], ["O", "1a", 0.3926, 0.1235, 0.6744], ["O", "1a", 0.6216, 0.2058, 0.0392], ["O", "1a", 0.7006, 0.9093, 0.8696], ["O", "1a", 0.8626, 0.911, 0.358], ["O", "1a", 0.9196, 0.5921, 0.2059]], "relaxed_in": "r²SCAN", "starting_structure": "a guess, made by putting other elements into another crystal's structure, and relaxing or resizing it with learned potentials"}, "values": {"mean_charges_e": {"K": 0.82, "Ag": 1.01, "O": -1.1}, "charges_of_unlike_sites_e": {"O1": -1.05, "O2": -1.05, "O3": -1.05, "O4": -1.05, "O5": -1.15, "O6": -1.15, "O7": -1.16, "O8": -1.15}, "mean_basin_volumes_Å3": {"K": 20.1, "Ag": 19.8, "O": 16.9}}, "ground_state": {"method": "r²SCAN", "program": "our DFT code", "energy_above_hull_meV_per_atom": 0, "magnetic_order": "none"}, "notes_on_the_results": {"notes": ["The remaining notes are on the crystal's structure and ground state.", "The crystal's relaxation moved far from the starting structure."]}, "run_times": {"this_property": ["Our DFT code, r²SCAN single point with Bader charges (18 atoms, 120 k-points): 31 s on 16 vCPUs (Intel Xeon)."]}}